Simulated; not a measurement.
{"subject": "a clean grain boundary", "material": "TaC (rock salt)", "boundary": "Σ3 (22-1)/(001)[1-10] asymmetric tilt boundary", "method": "Plane-wave PAW DFT in our DFT code, at 0 K, without vibrations or spin–orbit coupling. The cell is a periodic bicrystal of 76 atoms, with two equivalent boundaries about 14 Å apart. r²SCAN relaxed its atoms (to 0.01 eV/Å, from a shaken start in place of the program's test for saddles) and its third vector, with the other two held at r²SCAN's bulk lattice. The boundary's energy is the bicrystal's excess over the perfect crystal, on the same k-points in the plane. The work of separation is the energy to part one boundary into two faces in the same repeat, so it has no plastic work and no larger reconstruction. The faces are as the cut leaves them, and may keep part of the boundary. r²SCAN relaxed the faces on a coarser mesh, and their energy is on the bicrystal's. The values in PBEsol and RPBE are single points on r²SCAN's structures, scaled evenly to each method's own bulk volume. The bicrystal's mesh has 112 k-points, a Gaussian smearing of 0.15 eV is extrapolated to none, and the smooth cutoff's middle is 450 eV in r²SCAN, 450 eV in PBEsol and 450 eV in RPBE. The search for lower electronic states was on for these energies.", "search": "Potentials only proposed the structures. 3,009 trials, many with annealing, varied the grains' slide and the boundary's number of atoms, in repeats of up to 2 coincidence cells, at the crystal's own composition. Most ran on the learned potential NEP89, and the learned potential PET-MAD ranked the best. The first two searches, which were independent, did not end on the same energy. r²SCAN relaxed 3 candidates, and this is the lowest that ended soundly, or the simplest within 0.003 J/m² plus 0.7% of it. The cut is the weakest that the potential found among 54 flat and wavy ones.", "lab_check": "Our energies of conducting compounds' boundaries have no lab check, as we found no usable measurement.", "our_tests": "These are of samples from all our crystals. Of 62 boundaries searched again, about three times as long and from other seeds, 4 fell by 3 to 5% in energy and no other by over 1%. In 30, grains 1.7 times as thick changed the energy by 1.3% on average (at most 6.5%), and the excess volume by 0.03 Å (10% of its mean). Relaxing 13 again, with no symmetry and the program's own tolerances and test for saddles, left 12 within 0.5%, while one grain of the other transformed. On six, VASP's r²SCAN was within 3% of our DFT code's in the work of separation, and in the energy within 4%, or 0.003 J/m² for a twin of 0.02.", "doubts": ["Its work of separation is an upper bound, as a larger repeat or a further search may find a weaker cut.", "Some of these results are doubtful; see the notes after them."], "geometry": {"disorientation_deg": 60.0, "lower_grain's_directions": {"x": "[1-10]", "y": "[-1-1-4]"}, "r²SCAN_lattice_constants_A": [4.462, 4.462, 4.462], "in_series": ["the misorientation of the (111) twin, on other planes through [1-10], at 54.7° (the plane's inclination to (111))"]}, "boundary_energy_J_m2": {"r²SCAN": 2.017, "PBEsol": 1.989, "RPBE": 1.862}, "work_of_separation_J_m2": {"r²SCAN": 3.37, "PBEsol": 3.73, "RPBE": 2.77}, "agreement": "The methods agree on the sign of the boundary's energy, and span 8% of r²SCAN's value. The methods agree on the sign of the work of separation, and span 28% of r²SCAN's value.", "r²SCAN_plain_faces": {"about": "r²SCAN relaxed the perfect crystal's slab, 14 Å thick or more and in its smallest repeat, at the flat cut on this plane that the potential found weakest. Where the grains' planes differ, it's the mean of their two slabs. The work to those faces is the work of that cleaving less the boundary's energy.", "work_of_cleaving_the_perfect_crystal_J_m2": 5.37, "work_of_separation_to_those_faces_J_m2": 3.36}, "r²SCAN_form": {"about": "A bond joins unlike atoms within 2.79 Å, so any between like atoms go uncounted. An atom is disturbed if its nearest shells, of twelve or more atoms, lie, as a root mean square, over a tenth of the shortest bond from their places in either grain. A hole's radius is the distance from its middle to the nearest nucleus. Counts are for one boundary.", "excess_volume_A3_per_A2": 0.11, "repeat_in_coincidence_cells": 1, "repeat's_area_A2": 29.9, "the_boundary's_plane_is": "no mirror or glide plane", "disturbed_atoms_per_nm2": 50.2, "net_bonds_missing_per_nm2": 6.7, "bonds_cut_in_separation_per_nm2": 20.1, "shortest_distances_A": {"bicrystal": {"C–C": 1.53, "C–Ta": 2.08, "Ta–Ta": 2.61}, "bulk": {"C–C": 3.16, "C–Ta": 2.23, "Ta–Ta": 3.16}}, "roomiest_hole's_radius_A": {"bicrystal": 1.95, "bulk": 1.93}}, "r²SCAN_sites": {"about": "The 12 most disturbed of the boundary's unlike sites, and then the bulk's.", "columns": ["element", "height_over_the_boundary_A", "in_each_repeat", "bonds", "shortest_bond_A", "mean_bond_A", "voronoi_volume_A3", "bader_charge_e"], "rows": [["C", 0.06, 1, 6, 2.28, 2.33, 12.7, -1.77], ["C", 0.96, 1, 5, 2.26, 2.29, 10.3, -1.37], ["Ta", 0.26, 1, 6, 2.22, 2.27, 12.0, 1.78], ["C", 0.28, 1, 6, 2.13, 2.21, 10.6, -1.95], ["Ta", -1.66, 1, 5, 2.09, 2.21, 11.8, 1.56], ["Ta", 0.48, 1, 5, 2.08, 2.2, 11.7, 1.63], ["Ta", -2.0, 1, 5, 2.24, 2.28, 13.6, 1.6], ["C", 2.26, 1, 5, 2.25, 2.29, 10.4, -1.43], ["C", -1.29, 1, 6, 2.19, 2.25, 11.1, -1.95], ["Ta", 2.38, 1, 7, 2.22, 2.25, 11.1, 1.87], ["Ta", -0.62, 1, 6, 2.23, 2.25, 11.4, 2.0], ["Ta", 2.4, 1, 6, 2.22, 2.27, 11.6, 1.95], ["Ta", "bulk", null, 6, 2.23, 2.23, 11.1, 2.01], ["C", "bulk", null, 6, 2.23, 2.23, 11.1, -2.01]]}, "r²SCAN_other_forms": [{"repeat_in_coincidence_cells": 1, "boundary_energy_J_m2": 2.26, "excess_volume_A3_per_A2": 0.18}, {"repeat_in_coincidence_cells": 1, "boundary_energy_J_m2": 2.261, "excess_volume_A3_per_A2": 0.17}], "r²SCAN_structure": {"about": "The relaxed bicrystal, in Cartesian Å. One boundary lies at z = 14.24, and the other at about 2.", "cell": [[3.155, 0.0, 0.0], [0.0, 9.465, 0.0], [0.0, 4.343, 28.479]], "atoms": ["C 0.79 5.72 0.86", "Ta 0.79 1.51 1.35", "C 2.37 9.55 1.54", "Ta 0.79 8.00 1.57", "C 2.37 3.17 1.77", "Ta 2.37 5.34 2.44", "C 2.37 7.49 3.12", "Ta 0.79 3.00 3.49", "Ta 2.37 9.71 3.83", "C 0.79 5.03 3.98", "Ta 0.79 7.07 4.58", "C 2.37 2.31 4.77", "C 0.79 9.20 5.34", "Ta 2.37 4.49 5.50", "C 2.37 6.60 6.14", "Ta 0.79 1.81 6.19", "Ta 2.37 8.70 6.87", "C 0.79 3.94 6.97", "Ta 0.79 6.09 7.67", "C 2.37 1.30 7.70", "C 0.79 8.17 8.36", "Ta 2.37 3.38 8.39", "C 2.37 5.52 9.10", "Ta 0.79 10.23 9.19", "Ta 2.37 7.66 9.88", "C 0.79 2.87 9.93", "Ta 0.79 4.98 10.57", "C 2.37 9.73 10.73", "C 0.79 7.15 11.30", "Ta 2.37 2.39 11.48", "C 2.37 4.44 12.09", "Ta 0.79 9.22 12.24", "Ta 2.37 6.46 12.58", "C 0.79 1.97 12.95", "Ta 0.79 4.12 13.62", "C 0.79 6.30 14.30", "Ta 2.37 10.93 14.50", "C 0.79 9.38 14.52", "Ta 2.37 7.95 14.72", "C 2.37 3.75 15.20", "C 2.37 4.55 16.50", "Ta 0.79 2.96 16.62", "Ta 0.79 6.19 16.64", "C 2.37 10.87 16.78", "C 2.37 7.75 16.79", "Ta 0.79 9.34 16.81", "C 0.79 6.10 18.88", "Ta 2.37 4.54 18.89", "C 0.79 2.98 18.89", "Ta 2.37 7.66 18.93", "C 0.79 9.28 18.98", "Ta 2.37 10.88 19.00", "C 2.37 4.54 21.09", "Ta 0.79 6.12 21.14", "C 2.37 10.85 21.17", "C 2.37 7.69 21.18", "Ta 0.79 12.43 21.19", "Ta 0.79 9.27 21.20", "Ta 2.37 4.54 23.34", "Ta 2.37 10.84 23.35", "C 0.79 6.11 23.37", "C 0.79 12.42 23.38", "Ta 2.37 7.69 23.41", "C 0.79 9.26 23.45", "Ta 0.79 12.39 25.55", "C 2.37 4.53 25.56", "Ta 0.79 6.14 25.62", "C 2.37 10.83 25.65", "Ta 0.79 9.27 25.66", "C 2.37 7.71 25.66", "Ta 2.37 4.47 27.74", "C 0.79 6.06 27.76", "C 0.79 12.40 27.77", "Ta 2.37 7.62 27.90", "Ta 2.37 10.85 27.93", "C 0.79 9.26 28.04"]}, "notes_on_the_results": {"doubts": ["On average its cut runs about 4 Å to one side of the boundary's plane, so one face may keep most or all of the boundary.", "On the final mesh the cleaved cell has a force of 0.2 eV/Å left."]}, "run_times": ["search for the boundary's low forms, on the learned potential NEP89 (in LAMMPS) and the learned potential PET-MAD, 4 runs: 732 to 1,043 s each on 16 vCPUs (AMD EPYC, Intel Xeon).", "r²SCAN relaxation of the bulk, in our DFT code (2 atoms): 16 s on 16 vCPUs (AMD EPYC).", "r²SCAN relaxation of one form of the boundary, with single points of it and of the perfect crystal, in our DFT code, 3 runs (74 to 78 atoms): 304 to 718 s each on 16 vCPUs (AMD EPYC, AMD EPYC 9R45, Intel Xeon).", "r²SCAN single points of the bicrystal and the perfect crystal, in our DFT code (76 atoms): 3,958 s on 16 vCPUs (Intel Xeon).", "search for the weakest cut, on the learned potential PET-MAD (76 atoms): 130 s on 16 vCPUs (AMD EPYC).", "r²SCAN relaxation and single point of the cleaved cell, in our DFT code (76 atoms): 1,738 s on 16 vCPUs (Intel Xeon).", "PBEsol relaxation of the bulk, in our DFT code (2 atoms): 16 s on 16 vCPUs (AMD EPYC).", "PBEsol single points of the bicrystal and the perfect crystal, in our DFT code (38 atoms): 41 s on one H100.", "PBEsol single point of the cleaved cell, in our DFT code (76 atoms): 26 s on one H100.", "RPBE relaxation of the bulk, in our DFT code (2 atoms): 18 s on 16 vCPUs (AMD EPYC).", "RPBE single points of the bicrystal and the perfect crystal, in our DFT code (76 atoms): 47 s on one H100.", "RPBE single point of the cleaved cell, in our DFT code (76 atoms): 30 s on one H100.", "r²SCAN single points of the bicrystal and the perfect crystal, in our DFT code, 2 runs (74 to 78 atoms): 96 to 120 s each on one H100.", "search for the perfect crystal's weakest flat cut, on the learned potential PET-MAD (38 atoms): 23 s on 8 vCPUs (Intel Xeon).", "r²SCAN relaxation and single point of the cleaved cell, in our DFT code (38 atoms): 31 s on one H100.", "r²SCAN relaxation and single point of the cleaved cell, in our DFT code (14 atoms): 120 s on 8 vCPUs (Intel Xeon)."]}